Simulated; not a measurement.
{"formula": "Pd12Au6Al", "space_group": "R-3", "property": "Bader charges", "method": {"name": "r²SCAN, with Bader's analysis of the density", "program": "our DFT code", "known_error": "In our tests on over 100 crystals, our DFT code's and VASP's mean charges of an element differed by 0.01 e in the median, and by about 0.3 e at most, in perchlorates, where our DFT code's match a calculation with all the electrons."}, "notes": ["A Bader charge is not an oxidation state: in a salt it's usually smaller, and in an alloy it also counts how the atoms share the space.", "Our own script averages the atoms' charges, and gives any maximum of the density on a bond between two like atoms of a non-metal or metalloid to those atoms.", "Electrons between the atoms, as in an electride, count as an atom's unless the density has a maximum there.", "The values leave out spin–orbit coupling."], "values": {"mean_charges_e": {"Pd": -0.09, "Au": -0.11, "Al": 1.77}, "mean_basin_volumes_Å3": {"Pd": 15.6, "Au": 17.1, "Al": 7.3}}, "structure": {"cell": {"a": 12.236, "c": 6.872}, "sites": [["Pd", "18f", 0.0174, 0.1371, 0.6721], ["Pd", "18f", 0.0761, 0.5628, 0.6653], ["Au", "18f", 0.0338, 0.2795, 0.3369], ["Al", "3a", 0, 0, 0]], "relaxed_in": "r²SCAN", "starting_structure": "a guess, made by putting other elements into a known structure and scaling its cell"}, "ground_state": {"method": "r²SCAN", "program": "our DFT code", "energy_above_hull_meV_per_atom": 13, "magnetic_order": "none"}, "run_times": {"this_property": ["Our DFT code, r²SCAN single point with Bader charges (19 atoms, 7×7×7 k-mesh): 38 s on 16 vCPUs (Intel Xeon)."]}}